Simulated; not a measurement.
{"formula": "YPSe4", "space_group": "P2_1/c", "property": "Bader charges", "method": {"name": "r²SCAN+rVV10, with Bader's analysis of the density", "program": "our DFT code", "known_error": "In our tests on over 100 crystals, our DFT code's and VASP's mean charges of an element differed by 0.01 e in the median, and by about 0.3 e at most, in perchlorates, where our DFT code's match a calculation with all the electrons."}, "notes": ["Sites are numbered by element in the order of the structure's list, and are given only where an element's atoms differ by 0.05 e or more.", "A Bader charge is not an oxidation state: in a salt it's usually smaller, and in an alloy it also counts how the atoms share the space.", "Our own script averages the atoms' charges, and gives any maximum of the density on a bond between two like atoms of a non-metal or metalloid to those atoms.", "The remaining notes are on the crystal's structure and ground state.", "The gap in r²SCAN+rVV10 is typically 20 to 30% too narrow, by our tests."], "values": {"mean_charges_e": {"Y": 1.96, "P": 0.51, "Se": -0.62}, "charges_of_unlike_sites_e": {"Se1": -0.67, "Se2": -0.65, "Se3": -0.63, "Se4": -0.52}, "mean_basin_volumes_Å3": {"Y": 15.4, "P": 14.4, "Se": 33.0}}, "structure": {"cell": {"a": 8.605, "b": 6.787, "c": 13.19, "beta": 122.5}, "sites": [["Y", "4e", 0.0602, 0.1738, 0.1663], ["P", "4e", 0.2044, 0.227, 0.4665], ["Se", "4e", 0.0903, 0.7383, 0.5917], ["Se", "4e", 0.2442, 0.5515, 0.8943], ["Se", "4e", 0.2607, 0.0494, 0.8676], ["Se", "4e", 0.3817, 0.2513, 0.66]], "relaxed_in": "r²SCAN+rVV10", "starting_structure": "a guess, made by putting other elements into another crystal's structure, and relaxing or resizing it with learned potentials"}, "ground_state": {"method": "r²SCAN+rVV10", "program": "our DFT code", "energy_above_hull_meV_per_atom": 0, "magnetic_order": "none"}, "run_times": {"this_property": ["Our DFT code, r²SCAN+rVV10 single point with Bader charges (24 atoms, 60 k-points): 32 s on 16 vCPUs (AMD EPYC)."]}}